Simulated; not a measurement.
{"material": "Fd-3m ScNi₂(100) on R-3m ScAlCO(01-12)", "family": "metals on semiconductors and insulators", "design": {"substrate": "ScAlCO", "film": "ScNi2", "fit": 1}, "method": "One abrupt interface between two stoichiometric slabs in vacuum, at 0 K, with the film strained to the substrate. Each crystal was relaxed beforehand in r²SCAN+rVV10 in VASP. The learned potential PET-MAD ranked its faces and endings, and with D3 chose the arrangement, and but for a ferromagnet set the film's thinning and inner displacements and each slab's far face, which DFT holds as they are. r²SCAN+rVV10 in our DFT code (PAW, 480 eV, dipole correction) relaxed up to 6 Å on each side of the interface, and the same atoms of each slab alone, for up to three pairs of endings. The values are those of the pair with the highest work of separation less what its two cuts cost in the potential. Band edges are those of the unstrained bulk crystals in HSE06, plus any spin–orbit shift from r²SCAN in VASP, lined up by the atoms' potentials in each slab's middle, and followed to the interface along any field there.", "check_against_measurements": {"summary": "The barriers were compared with published measurements on 249 pairs, whatever face was measured and with a pair's two barriers related by its measured gap, and were 0.45 eV off for electrons and 0.53 for holes (root mean square), with the largest misses on wide gaps. Their differences between two substrates under one metal beat predicting none, though for electrons only narrowly without the gaps of over 5 eV, but those between two metals on one substrate didn't: they were 0.44 eV off against 0.38, though 70% of those measured at 0.2 eV or more had the right sign. The works were compared with those of 62 pairs, mostly from liquid drops on ceramics or glass and then raised by 28% (the median by which the solid metals' calculated surface energies exceed their liquids' measured surface tensions), and were 0.76 J/m² too high on average, most of all on nitrides, SiC and diamond, and their differences were worse than predicting none (1.04 against 0.54 J/m²). The dipole is unchecked. Where two metals' barriers were calculated to differ by 0.65 eV or more, the measured difference was typically a third of that, so a ranking of metals is the calculation's, and may not hold in real contacts. The 25 electron barriers that were calculated at 0.6 eV or less, with 1.5 eV or more for holes, were 0.5 eV too low on average. About a fifth of the library was added after this comparison: most of its magnets, ordered alloys and semimetals, every crystal of over 24 atoms, and those with Pr, Nd or a noble gas. Eleven electron barriers with those metals, seven of them Cr's, were then 0.77 eV off, or 0.43 without Cr on BN, which was 2.2 eV too low. Three more were stopped unfinished.", "properties": {"electron barrier": {"bar": "missed, with an error in a change of substrate of 0.63 eV, against a bar of 0.40 and 1.31 for predicting no change", "least_change_taken_as_resolved": "0.65 eV"}, "hole barrier": {"bar": "missed, with an error in a change of substrate of 0.80 eV, against a bar of 0.40 and 1.71 for predicting no change", "least_change_taken_as_resolved": "0.8 eV"}}, "failed": {"a barrier's change between two metals on one substrate": "an error of 0.44 eV, against a bar of 0.40 and 0.38 for predicting no change", "work of separation": "an error in a change of 1.04 J/m², against a bar of 0.45 and 0.54 for predicting no change"}}, "warnings": ["Nothing tests whether the two crystals would react, or whether this interface could be grown. Other faces, endings or oxygen contents can give very different values."], "caution": "Some of these results are doubtful; see the notes after them.", "substrate": {"formula": "ScAlCO", "space_group": "R-3m", "lattice_lengths_A": [3.268, 3.268, 30.049], "face": "(01-12)", "cells_in_the_ending": 1, "outer_planes_before_relaxing": "Al, O at 0.3 Å, C at 0.8 Å, Sc₂ at 1.5 Å", "hse06_gap_eV": 1.17, "spin_orbit_coupling_included": false, "bare_ionisation_energy_eV": 3.65, "bare_electron_affinity_eV": 2.48}, "film": {"formula": "ScNi2", "space_group": "Fd-3m", "lattice_lengths_A": [6.838, 6.838, 6.838], "face": "(100)", "cells_in_the_ending": 1, "outer_planes_before_relaxing": "Ni, Sc at 0.9 Å, Ni₂ at 1.7 Å, Sc at 2.6 Å", "bare_work_function_eV": 3.86}, "fit": "3 cells of ScNi₂(100) on 2 of ScAlCO(01-12), with [001] along [2-1-10], in 66.6 Å² and 191 atoms; the film is strained by −0.6% and −4.4% in the plane and +2.8% along its normal", "values": {"electron_barrier_eV": 0.5, "hole_barrier_eV": 0.67, "work_of_separation_J_per_m2": 2.34, "shortest_distance_across_A": 1.85, "interface_dipole_eV": 0.87}, "standard_errors": {}, "definitions": {"electron_barrier_eV": "The substrate's conduction edge less the Fermi level.", "hole_barrier_eV": "The Fermi level less the substrate's valence edge.", "work_of_separation_J_per_m2": "The energy to part the interface into two relaxed slabs, with the film still strained.", "shortest_distance_across_A": "The shortest distance between an atom of the substrate and one of the film.", "interface_dipole_eV": "How far joining raises the film's levels against the substrate's, from where a common vacuum level puts them."}, "search": ["the learned potential PET-MAD, with D3's dispersion, relaxed 32 placings of 3 pairs of endings, and has a work of separation of 2.63 J/m² for this one", "ScAlCO ends, before relaxing and in one cell of its face, in Al, O at 0.3 Å, C at 0.8 Å, Sc₂ at 1.5 Å", "ScNi₂ ends, before relaxing and in one cell of its face, in Ni, Sc at 0.9 Å, Ni₂ at 1.7 Å, Sc at 2.6 Å"], "other_endings": ["in the same DFT with ScNi₂ ending in Ni₂, Sc at 0.9 Å, Ni₂ at 1.7 Å, Sc at 2.6 Å, which ranks 0.21 J/m² behind: electron barrier 0.67 eV, hole barrier 0.50 eV, dipole +1.23 eV and work of separation 1.85 J/m²", "in the same DFT with ScNi₂ ending in Sc, Ni₂ at 0.9 Å, Sc at 1.7 Å, Ni₂ at 2.6 Å, which ranks 0.43 J/m² behind: electron barrier 0.54 eV, hole barrier 0.63 eV, dipole +0.23 eV and work of separation 1.64 J/m²"], "bonding": "shortest distance across 1.85 Å (Ni–C, the film's atom first); contacts within 1.17 times their covalent radii and 0.7 Å of both atoms' shortest: Ni–C 3.0 per nm² at 1.85–1.97 Å, Ni–O 1.5 per nm² at 2.18 Å, Sc–O 3.0 per nm² at 2.23–2.29 Å, Ni–Al 6.0 per nm² at 2.30–2.76 Å, Sc–C 3.0 per nm² at 2.35–2.36 Å, Ni–Sc 4.5 per nm² at 2.71–3.20 Å, Sc–Al 4.5 per nm² at 2.81–2.85 Å, Sc–Sc 1.5 per nm² at 3.04 Å", "structure": {"cell_A": [[-6.537, 0.0, 0.0], [-3.268, -10.192, 0.0], [0.0, 0.0, 48.0]], "symbols": "Al O C Sc Sc C O Al Al O C Sc Sc C O Al Al O C Sc Sc C O Al Al O C Sc Sc C O Al Al O C Sc Sc C O Al Al O C Sc Sc C O Al Al O C Sc Sc C O Al Al O C Sc Sc C O Al Al O C Sc Sc C O Al Al O C Sc Sc C O Al Al O C Sc Sc C O Al Al O C Sc Sc C O Al Al O C Sc Sc C O Al Al O C Sc Sc C O Al Al O C Sc Sc C O Al Al O C Sc Sc C O Al Ni Sc Ni Ni Sc Ni Ni Sc Ni Ni Sc Ni Ni Sc Ni Ni Sc Ni Ni Sc Ni Ni Sc Ni Ni Sc Ni Ni Sc Ni Ni Sc Ni Ni Sc Ni Ni Sc Ni Ni Sc Ni Ni Sc Ni Ni Sc Ni Ni Sc Ni Ni Sc Ni Ni Sc Ni Ni Sc Ni Ni Sc Ni", "substrate_atoms": 128, "positions_from_the_learned_potential_A": [[-6.54, -1.1, 6.93], [-6.54, -2.88, 7.02], [-4.9, -0.23, 7.38], [-4.9, -3.59, 8.07], [-6.54, -8.67, 8.06], [-4.9, -7.25, 8.71], [-6.54, -4.49, 9.15], [-4.9, -0.52, 9.41], [-6.54, -6.31, 9.45], [-4.9, -2.35, 9.73], [-6.54, -9.85, 10.15], [-6.54, -3.21, 10.85], [-4.9, -8.21, 10.84], [-6.54, -6.61, 11.48], [-4.9, -3.95, 11.95], [-6.54, -0.01, 12.15], [-4.9, -5.75, 12.27], [-6.54, -1.81, 12.49], [-4.9, -9.33, 12.94], [-4.9, -2.62, 13.6], [-6.54, -7.72, 13.6], [-4.9, -6.1, 14.26], [-6.54, -3.43, 14.71], [-4.9, -9.68, 14.93], [-6.54, -5.23, 15.05], [-4.9, -1.29, 15.27], [-6.54, -8.8, 15.73], [-6.54, -2.1, 16.38], [-4.9, -7.19, 16.38], [-6.54, -5.58, 17.04], [-4.9, -2.9, 17.5], [-6.54, -9.16, 17.71], [-4.9, -4.7, 17.83], [-6.54, -0.76, 18.05], [-4.9, -8.28, 18.51], [-4.9, -1.57, 19.16], [-6.54, -6.67, 19.16], [-4.9, -5.06, 19.82], [-6.54, -2.38, 20.28], [-4.9, -8.63, 20.49], [-3.27, -4.18, 20.62], [-4.9, -0.24, 20.83], [-6.54, -7.76, 21.29], [-6.54, -1.05, 21.95], [-4.9, -6.14, 21.95], [-3.27, -4.53, 22.6], [-4.9, -1.86, 23.06], [-6.54, -8.1, 23.27], [-4.9, -3.66, 23.37], [-3.27, -9.89, 23.58], [-4.91, -7.23, 24.09], [-4.9, -0.48, 24.72], [-6.53, -5.61, 24.69], [-4.9, -4.02, 25.35], [-6.55, -1.26, 25.78], [-4.95, -7.55, 26.1], [-3.27, -3.12, 26.06], [-5.01, -9.34, 26.36], [-6.52, -6.64, 26.97], [-3.28, -0.03, 27.61], [-4.9, -5.06, 27.43], [-3.27, -3.49, 28.04], [-5.11, -0.79, 28.51], [-4.83, -2.63, 28.82], [-3.27, -1.1, 6.93], [-3.27, -2.88, 7.02], [-1.63, -0.23, 7.38], [-1.63, -3.59, 8.07], [-3.27, -8.67, 8.06], [-8.17, -7.25, 8.71], [-3.27, -4.49, 9.15], [-1.63, -0.52, 9.41], [-3.27, -6.31, 9.45], [-1.64, -2.35, 9.73], [-3.27, -9.85, 10.15], [-3.27, -3.21, 10.85], [-8.17, -8.21, 10.84], [-3.27, -6.61, 11.48], [-1.63, -3.95, 11.95], [-3.27, -0.01, 12.15], [-8.17, -5.75, 12.27], [-3.27, -1.81, 12.49], [-8.17, -9.33, 12.94], [-1.63, -2.62, 13.6], [-3.27, -7.72, 13.6], [-8.17, -6.1, 14.26], [-3.27, -3.43, 14.71], [-8.17, -9.68, 14.93], [-3.27, -5.23, 15.05], [-1.63, -1.29, 15.27], [-3.27, -8.8, 15.73], [-3.27, -2.1, 16.38], [-8.17, -7.19, 16.38], [-3.27, -5.58, 17.04], [-1.63, -2.9, 17.5], [-3.27, -9.16, 17.71], [-1.63, -4.7, 17.83], [-3.27, -0.76, 18.05], [-8.17, -8.28, 18.51], [-1.63, -1.57, 19.16], [-3.27, -6.67, 19.16], [-1.63, -5.06, 19.82], [-3.27, -2.38, 20.28], [-8.17, -8.63, 20.49], [-6.54, -4.18, 20.62], [-1.63, -0.24, 20.83], [-3.27, -7.76, 21.29], [-3.27, -1.05, 21.95], [-8.17, -6.14, 21.95], [-6.54, -4.53, 22.6], [-1.63, -1.86, 23.06], [-3.27, -8.1, 23.27], [-1.64, -3.66, 23.37], [-6.54, -9.9, 23.58], [-8.17, -7.23, 24.1], [-1.65, -0.48, 24.72], [-3.27, -5.66, 24.71], [-1.63, -4.02, 25.35], [-3.27, -1.33, 25.81], [-8.11, -7.57, 26.11], [-6.53, -3.06, 26.04], [-8.1, -9.36, 26.33], [-3.27, -6.74, 26.93], [-3.28, -9.81, 27.44], [-8.13, -5.07, 27.39], [-6.53, -3.38, 27.95], [-1.46, -0.73, 28.49], [-1.73, -2.49, 28.67], [-4.98, -6.9, 41.07], [-5.97, -4.53, 40.63], [-5.28, -2.04, 39.71], [-3.58, -3.74, 39.67], [-4.39, -6.26, 38.8], [-5.25, -3.75, 37.98], [-6.9, -5.44, 37.98], [-2.79, -4.58, 37.08], [-5.26, -5.44, 36.22], [-6.89, -3.74, 36.22], [-4.44, -2.89, 35.36], [-5.25, -7.15, 34.49], [-3.63, -5.43, 34.49], [-6.01, -4.63, 33.64], [-5.23, -1.95, 32.68], [-3.6, -3.7, 32.81], [-4.52, -6.44, 31.76], [-5.13, -3.7, 31.1], [-6.78, -5.5, 31.24], [-2.9, -4.62, 30.1], [-6.83, -3.94, 29.67], [-1.72, -3.51, 41.07], [-2.7, -1.13, 40.63], [-5.28, -8.84, 39.71], [-0.32, -0.34, 39.67], [-1.12, -2.87, 38.8], [-1.98, -0.36, 37.98], [-3.63, -2.04, 37.98], [-6.06, -1.18, 37.08], [-1.99, -2.04, 36.22], [-3.62, -0.34, 36.22], [-4.44, -9.69, 35.36], [-1.96, -3.77, 34.5], [-6.9, -2.03, 34.45], [-2.83, -1.15, 33.57], [-5.25, -8.79, 32.71], [-0.43, -0.31, 32.66], [-1.18, -2.97, 31.97], [-5.65, -10.03, 30.6], [-3.42, -1.96, 31.04], [-6.49, -0.89, 30.24], [-8.13, -9.08, 29.46], [-4.98, -0.11, 41.07], [-2.7, -7.93, 40.63], [-2.01, -5.44, 39.71], [-6.85, -7.14, 39.67], [-7.66, -9.66, 38.8], [-8.52, -7.15, 37.98], [-3.63, -8.84, 37.98], [-6.06, -7.98, 37.08], [-8.53, -8.84, 36.22], [-3.62, -7.14, 36.22], [-7.71, -6.29, 35.36], [-5.3, -0.31, 34.45], [-6.88, -8.86, 34.51], [-2.84, -7.97, 33.6], [-2.06, -5.48, 32.73], [-6.96, -7.15, 32.86], [-7.67, -9.5, 31.87], [-8.47, -7.1, 30.9], [-3.67, -8.7, 30.83], [-6.31, -7.28, 29.24], [-3.28, -7.19, 28.86]], "relaxed_positions_A": [[-6.54, -1.1, 6.93], [-6.54, -2.88, 7.02], [-4.9, -0.23, 7.38], [-4.9, -3.59, 8.07], [-6.54, -8.67, 8.06], [-4.9, -7.25, 8.71], [-6.54, -4.49, 9.15], [-4.9, -0.52, 9.41], [-6.54, -6.31, 9.45], [-4.9, -2.35, 9.73], [-6.54, -9.85, 10.15], [-6.54, -3.21, 10.85], [-4.9, -8.21, 10.84], [-6.54, -6.61, 11.48], [-4.9, -3.95, 11.95], [-6.54, -0.01, 12.15], [-4.9, -5.75, 12.27], [-6.54, -1.81, 12.49], [-4.9, -9.33, 12.94], [-4.9, -2.62, 13.6], [-6.54, -7.72, 13.6], [-4.9, -6.1, 14.26], [-6.54, -3.43, 14.71], [-4.9, -9.68, 14.93], [-6.54, -5.23, 15.05], [-4.9, -1.29, 15.27], [-6.54, -8.8, 15.73], [-6.54, -2.1, 16.38], [-4.9, -7.19, 16.38], [-6.54, -5.58, 17.04], [-4.9, -2.9, 17.5], [-6.54, -9.16, 17.71], [-4.9, -4.7, 17.83], [-6.54, -0.76, 18.05], [-4.9, -8.28, 18.51], [-4.9, -1.57, 19.16], [-6.54, -6.67, 19.16], [-4.9, -5.06, 19.82], [-6.54, -2.38, 20.28], [-4.9, -8.63, 20.49], [-3.27, -4.18, 20.62], [-4.9, -0.24, 20.83], [-6.54, -7.76, 21.29], [-6.54, -1.05, 21.95], [-4.9, -6.14, 21.95], [-3.27, -4.53, 22.6], [-4.9, -1.86, 23.06], [-6.54, -8.11, 23.28], [-4.89, -3.65, 23.38], [-3.27, -9.9, 23.59], [-4.91, -7.22, 24.09], [-4.9, -0.51, 24.73], [-6.53, -5.61, 24.68], [-4.9, -4.02, 25.35], [-6.55, -1.26, 25.78], [-4.95, -7.56, 26.12], [-3.27, -3.12, 26.08], [-5.0, -9.35, 26.37], [-6.52, -6.66, 26.99], [-3.27, -0.06, 27.62], [-4.91, -5.06, 27.43], [-3.27, -3.49, 28.07], [-5.11, -0.82, 28.51], [-4.87, -2.65, 28.84], [-3.27, -1.1, 6.93], [-3.27, -2.88, 7.02], [-1.63, -0.23, 7.38], [-1.63, -3.59, 8.07], [-3.27, -8.67, 8.06], [-8.17, -7.25, 8.71], [-3.27, -4.49, 9.15], [-1.63, -0.52, 9.41], [-3.27, -6.31, 9.45], [-1.64, -2.35, 9.73], [-3.27, -9.85, 10.15], [-3.27, -3.21, 10.85], [-8.17, -8.21, 10.84], [-3.27, -6.61, 11.48], [-1.63, -3.95, 11.95], [-3.27, -0.01, 12.15], [-8.17, -5.75, 12.27], [-3.27, -1.81, 12.49], [-8.17, -9.33, 12.94], [-1.63, -2.62, 13.6], [-3.27, -7.72, 13.6], [-8.17, -6.1, 14.26], [-3.27, -3.43, 14.71], [-8.17, -9.68, 14.93], [-3.27, -5.23, 15.05], [-1.63, -1.29, 15.27], [-3.27, -8.8, 15.73], [-3.27, -2.1, 16.38], [-8.17, -7.19, 16.38], [-3.27, -5.58, 17.04], [-1.63, -2.9, 17.5], [-3.27, -9.16, 17.71], [-1.63, -4.7, 17.83], [-3.27, -0.76, 18.05], [-8.17, -8.28, 18.51], [-1.63, -1.57, 19.16], [-3.27, -6.67, 19.16], [-1.63, -5.06, 19.82], [-3.27, -2.38, 20.28], [-8.17, -8.63, 20.49], [-6.54, -4.18, 20.62], [-1.63, -0.24, 20.83], [-3.27, -7.76, 21.29], [-3.27, -1.05, 21.95], [-8.17, -6.14, 21.95], [-6.54, -4.53, 22.6], [-1.63, -1.86, 23.06], [-3.26, -8.11, 23.28], [-1.64, -3.65, 23.37], [-6.54, -9.9, 23.59], [-8.16, -7.22, 24.1], [-1.64, -0.48, 24.73], [-3.27, -5.66, 24.71], [-1.64, -4.03, 25.34], [-3.27, -1.34, 25.81], [-8.11, -7.57, 26.14], [-6.54, -3.06, 26.05], [-8.09, -9.37, 26.33], [-3.27, -6.75, 26.96], [-3.27, -9.82, 27.44], [-8.13, -5.06, 27.38], [-6.54, -3.42, 27.95], [-1.44, -0.76, 28.49], [-1.71, -2.52, 28.73], [-4.99, -6.9, 41.13], [-5.98, -4.53, 40.69], [-5.29, -2.04, 39.77], [-3.59, -3.74, 39.73], [-4.4, -6.26, 38.86], [-5.26, -3.75, 38.04], [-6.91, -5.44, 38.04], [-2.8, -4.58, 37.14], [-5.27, -5.43, 36.28], [-6.89, -3.74, 36.28], [-4.45, -2.89, 35.42], [-5.27, -7.14, 34.54], [-3.62, -5.43, 34.55], [-6.02, -4.61, 33.7], [-5.23, -1.94, 32.71], [-3.61, -3.71, 32.83], [-4.52, -6.43, 31.84], [-5.15, -3.66, 31.12], [-6.79, -5.47, 31.33], [-2.92, -4.66, 30.08], [-6.81, -4.06, 29.66], [-1.72, -3.5, 41.13], [-2.71, -1.13, 40.69], [-5.29, -8.83, 39.77], [-0.32, -0.34, 39.73], [-1.13, -2.86, 38.86], [-1.99, -0.35, 38.04], [-3.64, -2.04, 38.04], [-6.07, -1.18, 37.14], [-2.0, -2.04, 36.28], [-3.63, -0.34, 36.28], [-4.45, -9.68, 35.42], [-1.97, -3.76, 34.53], [-6.9, -2.03, 34.49], [-2.82, -1.17, 33.63], [-5.23, -8.78, 32.77], [-0.44, -0.31, 32.69], [-1.18, -2.97, 31.96], [-5.66, -10.02, 30.69], [-3.41, -1.97, 31.08], [-6.51, -0.84, 30.24], [-8.1, -9.1, 29.51], [-4.99, -0.11, 41.13], [-2.71, -7.93, 40.69], [-2.02, -5.44, 39.77], [-6.86, -7.13, 39.73], [-7.67, -9.66, 38.86], [-8.53, -7.15, 38.04], [-3.64, -8.83, 38.04], [-6.07, -7.97, 37.14], [-8.54, -8.83, 36.28], [-3.63, -7.13, 36.28], [-7.72, -6.28, 35.42], [-5.3, -0.31, 34.49], [-6.87, -8.87, 34.57], [-2.84, -7.97, 33.69], [-2.08, -5.49, 32.76], [-6.98, -7.17, 32.9], [-7.67, -9.51, 31.92], [-8.48, -7.11, 30.93], [-3.66, -8.68, 30.86], [-6.33, -7.23, 29.25], [-3.26, -7.21, 28.87]], "largest_force_eV_per_A": 0.033}, "notes_on_the_results": {"known_limit": "An outer plane is only partly filled on ScAlCO(01-12) (which keeps Al of a plane of Al₂O). Such a face's bare levels may be far from a real surface's, and so may the line-up where the crystals hardly bond. Against measurements of liquid metals on crystals with a gap, this method's works of separation did worse than predicting no change. They are those of ideal, clean faces, and can be many times the measured ones, above all on diamond, SiC and nitrides. Where a line on other endings gives only their values, their warnings weren't printed. Such an ending may have a field, charge in its bands, next to no gap or rearranged atoms, as about half of those in a test of junctions did. Our DFT code often warns that a k-mesh, which is shifted off Γ, lacks the crystal's symmetry. For 107 bulk crystals with that warning, the HSE06 gaps were within 0.1 eV of VASP's. Its effect on the slabs is untested.", "warnings": ["The interface has rearranged, moving an atom of Ni in ScNi₂ by 1.9 Å. The work includes that, and another search could end elsewhere."]}, "run_times": ["structure search with the learned potential PET-MAD and D3 (191 atoms): 500 s on 16 vCPUs (AMD EPYC).", "r²SCAN+rVV10 potentials and edges of a bulk crystal in our DFT code (8 atoms): 5 s on 16 vCPUs (AMD EPYC).", "HSE06 band edges of a bulk crystal in our DFT code (8 atoms): 6 s on 16 vCPUs (AMD EPYC).", "r²SCAN+rVV10 relaxation of a slab in our DFT code, 7 runs (63 to 191 atoms): 99 to 1,865 s each on 16 vCPUs (AMD EPYC, Intel Xeon).", "r²SCAN+rVV10 single point of a slab in our DFT code, 3 runs (191 atoms): 343 to 392 s each on 60 vCPUs (AMD EPYC).", "r²SCAN+rVV10 single point of a slab in our DFT code, 4 runs (63 to 128 atoms): 93 to 103 s each on 16 vCPUs (AMD EPYC)."]}